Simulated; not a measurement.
{"material": "P-62m Pd₂Si(11-21) on I4/mmm Li₂CN₂(101)", "family": "metals on semiconductors and insulators", "design": {"substrate": "Li2CN2", "film": "Pd2Si", "fit": 1}, "method": "One abrupt interface between two stoichiometric slabs in vacuum, at 0 K, with the film strained to the substrate. Indices are on the axes of each space group's standard setting. Each crystal was relaxed beforehand in r²SCAN+rVV10 in VASP. The learned potential PET-MAD ranked its faces and endings, and with D3 chose the arrangement, and but for magnetic metals and some other magnets set the film's thinning and inner displacements and each slab's far face, which DFT holds as they are. r²SCAN+rVV10 in our DFT code (PAW, 480 eV, dipole correction) relaxed up to 6 Å on each side of the interface, and the same atoms of each slab alone, for up to three pairs of endings. The values are those of the pair with the highest work of separation less the cost of its two cuts, which is the potential's less what the bare slabs gain in DFT. Band edges are those of the unstrained bulk crystals in HSE06, plus any spin–orbit shift from r²SCAN in VASP, lined up by the atoms' potentials in each slab's middle, and followed to the interface along any field there.", "check_against_measurements": {"summary": "The barriers were compared with published measurements on 249 pairs, whatever face was measured and with a pair's two barriers related by its measured gap, and were 0.45 eV off for electrons and 0.53 for holes (root mean square), with the largest misses on wide gaps. Their differences between two substrates under one metal beat predicting none, though for electrons only narrowly without the gaps of over 5 eV, but those between two metals on one substrate didn't: they were 0.44 eV off against 0.38, though 70% of those measured at 0.2 eV or more had the right sign. The works were compared with those of 62 pairs, mostly from liquid drops on ceramics or glass and then raised by 28% (the median by which the solid metals' calculated surface energies exceed their liquids' measured surface tensions), and were 0.76 J/m² too high on average, most of all on nitrides, SiC and diamond, and their differences were worse than predicting none (1.04 against 0.54 J/m²). The dipole is unchecked. Where two metals' barriers were calculated to differ by 0.65 eV or more, the measured difference was typically a third of that, so a ranking of metals is the calculation's, and may not hold in real contacts. The 25 electron barriers that were calculated at 0.6 eV or less, with 1.5 eV or more for holes, were 0.5 eV too low on average. About a fifth of the library was added after this comparison: most of its magnets, ordered alloys and semimetals, every crystal of over 24 atoms, and those with Pr, Nd or a noble gas. Eleven electron barriers with those metals, seven of them Cr's, were then 0.77 eV off, or 0.43 without Cr on BN, which was 2.2 eV too low. Three more were stopped unfinished.", "properties": {"electron barrier": {"bar": "missed, with an error in a change of substrate of 0.63 eV, against a bar of 0.40 and 1.31 for predicting no change", "least_change_taken_as_resolved": "0.65 eV"}, "hole barrier": {"bar": "missed, with an error in a change of substrate of 0.80 eV, against a bar of 0.40 and 1.71 for predicting no change", "least_change_taken_as_resolved": "0.8 eV"}}, "failed": {"a barrier's change between two metals on one substrate": "an error of 0.44 eV, against a bar of 0.40 and 0.38 for predicting no change", "work of separation": "an error in a change of 1.04 J/m², against a bar of 0.45 and 0.54 for predicting no change"}}, "known_limit": "Against measurements of liquid metals on crystals with a gap, this method's works of separation did worse than predicting no change. They are those of ideal, clean faces, and can be many times the measured ones, above all on diamond, SiC and nitrides. Our DFT code often warns that a k-mesh, which is shifted off Γ, lacks the crystal's symmetry. For 107 bulk crystals with that warning, the HSE06 gaps were within 0.1 eV of VASP's. Its effect on the slabs is untested.", "warnings": ["Nothing tests how far the two crystals would react in time, or whether this interface could be grown. Other faces, endings or oxygen contents can give very different values."], "substrate": {"formula": "Li2CN2", "space_group": "I4/mmm", "lattice_lengths_A": [3.635, 3.635, 8.727], "face": "(101)", "cells_in_the_ending": 1, "outer_planes_before_relaxing": "Li, N at 0.4 Å, C at 0.8 Å, N at 1.3 Å", "on_the_relaxed_bare_face": "each element's outermost atom lies at a depth of 0.0 Å for Li, 0.3 Å for N and 0.7 Å for C", "hse06_gap_eV": 4.92, "r2scan_rvv10_gap_without_spin_orbit_coupling_eV": 3.94, "spin_orbit_coupling_included": false, "bare_ionisation_energy_eV": 5.17, "bare_electron_affinity_eV": 0.25}, "film": {"formula": "Pd2Si", "space_group": "P-62m", "lattice_lengths_A": [6.466, 6.466, 3.492], "face": "(11-21)", "cells_in_the_ending": 1, "outer_planes_before_relaxing": "Pd₂Si₂, Pd₃ at 0.6 Å, PdSi at 1.2 Å, Pd₂Si₂ at 2.5 Å", "on_the_relaxed_bare_face": "each element's outermost atom lies at a depth of 0.0 Å for Pd and 0.0 Å for Si", "note": "The lattice lengths are the unstrained crystal's, and the bare levels the strained film's.", "bare_work_function_eV": 5.09}, "fit": "1 cell of Pd₂Si(11-21) on 3 of Li₂CN₂(101), with [1-213] along [1-3-1], in 51.5 Å² and 135 atoms; the film is strained by −0.7% and −2.6% in the plane and +2.2% along its normal", "values": {"electron_barrier_eV": 2.23, "hole_barrier_eV": 2.68, "work_of_separation_J_per_m2": 0.8, "shortest_distance_across_A": 1.95, "interface_dipole_eV": 2.6}, "standard_errors": {}, "definitions": {"electron_barrier_eV": "The substrate's conduction edge less the Fermi level.", "hole_barrier_eV": "The Fermi level less the substrate's valence edge.", "work_of_separation_J_per_m2": "The energy to part the interface into two relaxed slabs, with the film still strained.", "shortest_distance_across_A": "The shortest distance between an atom of the substrate and one of the film.", "interface_dipole_eV": "How far joining raises the film's levels against the substrate's, from where a common vacuum level puts them."}, "search": ["the learned potential PET-MAD, with D3's dispersion, relaxed 32 placings, and has a work of separation of 0.92 J/m² for this one", "Li₂CN₂ ends, before relaxing and in one cell of its face, in Li, N at 0.4 Å, C at 0.8 Å, N at 1.3 Å", "Pd₂Si ends, before relaxing and in one cell of its face, in Pd₂Si₂, Pd₃ at 0.6 Å, PdSi at 1.2 Å, Pd₂Si₂ at 2.5 Å"], "other_endings": [], "bonding": "shortest distance across 1.95 Å (Si–N, the film's atom first); contacts within 1.17 times their covalent radii and 0.7 Å of both atoms' shortest: Si–N 3.9 per nm² at 1.95 Å, Pd–Li 9.7 per nm² at 2.58–2.96 Å", "structure": {"cell_A": [[5.453, 4.727, 0.0], [-5.453, 4.727, 0.0], [0.0, 0.0, 44.8]], "symbols": "Li N C N Li Li N C N Li Li N C N Li Li N C N Li Li N C N Li Li N C N Li Li N C N Li Li N C N Li Li N C N Li Li N C N Li Li N C N Li Li N C N Li Li N C N Li Li N C N Li Li N C N Li Li N C N Li Li N C N Li Li N C N Li Si Pd Pd Pd Pd Pd Pd Si Si Si Pd Pd Pd Pd Pd Pd Si Si Si Pd Pd Pd Pd Pd Pd Si Si Si Pd Pd Pd Pd Pd Pd Si Si Si Pd Pd Pd Pd Pd Pd Si Si", "substrate_atoms": 90, "positions_from_the_learned_potential_A": [[0.0, 9.0, 6.89], [-3.63, 3.52, 7.19], [1.82, 7.11, 7.61], [1.82, 5.96, 8.05], [0.0, 5.13, 8.45], [1.81, 5.87, 10.11], [-0.0, 5.0, 10.5], [-3.64, 3.86, 10.96], [1.82, 7.45, 11.42], [0.0, 6.58, 11.79], [1.82, 7.27, 13.46], [0.0, 6.4, 13.83], [-0.0, 5.26, 14.3], [-3.64, 4.12, 14.78], [0.0, 7.97, 15.14], [-3.64, 3.94, 16.82], [-0.0, 7.79, 17.19], [0.0, 6.66, 17.66], [-0.0, 5.52, 18.13], [0.0, 9.37, 18.5], [-0.0, 5.34, 20.18], [-0.01, 9.19, 20.56], [-0.0, 8.07, 21.05], [-0.0, 6.95, 21.55], [1.82, 6.06, 21.88], [0.02, 6.75, 23.6], [1.82, 5.91, 23.96], [-1.83, 4.72, 24.45], [0.02, 8.37, 25.09], [1.82, 7.24, 25.45], [1.82, 4.28, 6.89], [3.64, 3.52, 7.19], [-1.82, 7.11, 7.61], [-1.82, 5.96, 8.05], [-3.63, 5.13, 8.45], [-1.82, 5.87, 10.11], [-3.64, 5.0, 10.5], [3.63, 3.86, 10.96], [-1.82, 7.45, 11.42], [1.82, 1.85, 11.79], [-1.82, 7.27, 13.46], [1.82, 1.67, 13.83], [-3.64, 5.26, 14.3], [3.64, 4.12, 14.78], [1.82, 3.25, 15.14], [3.64, 3.94, 16.82], [1.82, 3.07, 17.19], [1.82, 1.93, 17.66], [-3.64, 5.52, 18.13], [1.82, 4.64, 18.5], [-3.64, 5.34, 20.18], [1.82, 4.48, 20.57], [1.82, 3.33, 21.0], [1.82, 2.18, 21.43], [-1.8, 6.07, 21.79], [1.82, 1.98, 23.39], [-1.83, 5.77, 23.86], [-5.44, 4.72, 24.45], [1.82, 3.53, 24.53], [-2.02, 7.39, 25.34], [-1.82, 4.28, 6.89], [0.0, 3.52, 7.19], [0.0, 2.38, 7.61], [0.0, 1.23, 8.05], [3.64, 5.13, 8.45], [-0.0, 1.14, 10.11], [3.63, 5.0, 10.5], [-0.0, 3.86, 10.96], [0.0, 2.73, 11.42], [-1.82, 1.85, 11.79], [-0.0, 2.55, 13.46], [-1.82, 1.67, 13.83], [3.64, 5.26, 14.3], [0.0, 4.12, 14.78], [-1.82, 3.25, 15.14], [0.0, 3.94, 16.82], [-1.82, 3.07, 17.19], [-1.82, 1.93, 17.66], [3.64, 5.52, 18.13], [-1.82, 4.64, 18.5], [3.64, 5.34, 20.18], [-1.81, 4.46, 20.56], [-1.81, 3.34, 21.05], [-1.81, 2.22, 21.55], [-0.01, 1.34, 21.79], [-1.83, 2.02, 23.6], [0.01, 1.05, 23.86], [1.82, 4.71, 24.25], [-1.83, 3.65, 25.09], [0.21, 2.66, 25.34], [1.83, 6.05, 37.84], [-3.62, 3.66, 37.91], [1.83, 1.65, 37.38], [3.25, 4.17, 37.44], [0.41, 4.17, 37.45], [-0.28, 6.89, 36.84], [-1.5, 2.16, 36.84], [-1.79, 4.79, 36.91], [0.01, 0.06, 36.91], [1.83, 3.3, 35.65], [1.83, 5.69, 35.42], [-3.62, 3.74, 35.06], [-2.19, 6.16, 34.95], [0.4, 1.43, 34.95], [-0.38, 4.11, 34.69], [4.04, 4.11, 34.68], [-1.81, 2.02, 34.31], [0.02, 6.75, 34.31], [-3.62, 5.51, 33.13], [1.83, 3.22, 33.13], [1.83, 5.96, 32.65], [-2.18, 3.65, 32.58], [0.39, 8.38, 32.59], [-0.32, 1.63, 32.16], [-1.47, 6.36, 32.16], [3.64, 4.24, 31.95], [0.02, 4.24, 31.95], [1.83, 7.63, 30.72], [-3.63, 5.32, 30.66], [1.82, 3.33, 30.3], [3.23, 5.77, 30.15], [0.42, 5.77, 30.15], [-0.35, 8.44, 29.88], [-1.45, 3.71, 29.87], [-1.84, 6.37, 29.49], [0.04, 1.65, 29.5], [1.83, 5.2, 28.15], [1.83, 7.58, 28.11], [-3.63, 5.58, 27.73], [3.25, 3.35, 27.83], [0.4, 3.35, 27.82], [-0.51, 5.95, 27.5], [-1.29, 1.22, 27.5], [-1.77, 3.92, 27.01], [-0.03, 8.64, 27.01]], "relaxed_positions_A": [[0.0, 9.0, 6.89], [-3.63, 3.52, 7.19], [1.82, 7.11, 7.61], [1.82, 5.96, 8.05], [0.0, 5.13, 8.45], [1.81, 5.87, 10.11], [-0.0, 5.0, 10.5], [-3.64, 3.86, 10.96], [1.82, 7.45, 11.42], [0.0, 6.58, 11.79], [1.82, 7.27, 13.46], [0.0, 6.4, 13.83], [0.0, 5.26, 14.3], [-3.64, 4.12, 14.78], [0.0, 7.97, 15.14], [-3.64, 3.94, 16.82], [0.0, 7.79, 17.19], [0.0, 6.66, 17.66], [0.0, 5.52, 18.13], [0.0, 9.37, 18.5], [0.0, 5.34, 20.18], [-0.01, 9.19, 20.53], [-0.0, 8.07, 21.03], [-0.0, 6.94, 21.53], [1.82, 6.06, 21.9], [0.01, 6.76, 23.63], [1.82, 5.94, 23.94], [-1.84, 4.73, 24.43], [0.04, 8.38, 25.08], [1.82, 7.23, 25.48], [1.82, 4.28, 6.89], [3.64, 3.52, 7.19], [-1.82, 7.11, 7.61], [-1.82, 5.96, 8.05], [-3.63, 5.13, 8.45], [-1.82, 5.87, 10.11], [-3.64, 5.0, 10.5], [3.63, 3.86, 10.96], [-1.82, 7.45, 11.42], [1.82, 1.85, 11.79], [-1.82, 7.27, 13.46], [1.82, 1.67, 13.83], [-3.64, 5.26, 14.3], [3.64, 4.12, 14.78], [1.82, 3.25, 15.14], [3.64, 3.94, 16.82], [1.82, 3.07, 17.19], [1.82, 1.93, 17.66], [-3.64, 5.52, 18.13], [1.82, 4.64, 18.5], [-3.64, 5.34, 20.18], [1.82, 4.48, 20.56], [1.82, 3.33, 20.99], [1.82, 2.18, 21.41], [-1.8, 6.06, 21.81], [1.82, 1.94, 23.41], [-1.82, 5.78, 23.84], [-5.43, 4.73, 24.43], [1.82, 3.54, 24.45], [-2.06, 7.42, 25.37], [-1.82, 4.28, 6.89], [0.0, 3.52, 7.19], [0.0, 2.38, 7.61], [0.0, 1.23, 8.05], [3.64, 5.13, 8.45], [-0.0, 1.14, 10.11], [3.63, 5.0, 10.5], [-0.0, 3.86, 10.96], [0.0, 2.73, 11.42], [-1.82, 1.85, 11.79], [0.0, 2.55, 13.46], [-1.82, 1.67, 13.83], [3.64, 5.26, 14.3], [0.0, 4.12, 14.78], [-1.82, 3.25, 15.14], [0.0, 3.94, 16.82], [-1.82, 3.07, 17.19], [-1.82, 1.93, 17.66], [3.64, 5.52, 18.13], [-1.82, 4.64, 18.5], [3.64, 5.34, 20.18], [-1.81, 4.46, 20.53], [-1.81, 3.34, 21.03], [-1.81, 2.22, 21.53], [-0.02, 1.33, 21.81], [-1.82, 2.03, 23.63], [0.01, 1.05, 23.84], [1.82, 4.73, 24.2], [-1.85, 3.66, 25.08], [0.25, 2.69, 25.36], [1.83, 6.03, 37.84], [-3.63, 3.64, 37.9], [1.83, 1.63, 37.37], [3.25, 4.15, 37.44], [0.41, 4.15, 37.45], [-0.29, 6.87, 36.84], [-1.51, 2.14, 36.83], [-1.8, 4.77, 36.9], [0.0, 0.04, 36.9], [1.82, 3.28, 35.64], [1.83, 5.67, 35.41], [-3.63, 3.71, 35.05], [-2.19, 6.14, 34.94], [0.39, 1.41, 34.94], [-0.39, 4.09, 34.68], [4.03, 4.09, 34.67], [-1.81, 2.0, 34.31], [0.01, 6.73, 34.31], [-3.63, 5.48, 33.13], [1.82, 3.2, 33.12], [1.83, 5.94, 32.64], [-2.19, 3.63, 32.58], [0.39, 8.36, 32.58], [-0.34, 1.6, 32.13], [-1.46, 6.33, 32.13], [3.62, 4.21, 31.92], [0.03, 4.21, 31.92], [1.82, 7.6, 30.72], [-3.63, 5.27, 30.63], [1.82, 3.3, 30.27], [3.22, 5.74, 30.1], [0.43, 5.74, 30.1], [-0.4, 8.39, 29.92], [-1.41, 3.66, 29.92], [-1.86, 6.34, 29.45], [0.05, 1.61, 29.45], [1.82, 5.25, 28.01], [1.82, 7.64, 28.13], [-3.63, 5.64, 27.69], [3.27, 3.41, 27.84], [0.38, 3.41, 27.84], [-0.51, 6.0, 27.46], [-1.29, 1.27, 27.46], [-1.78, 3.98, 27.0], [-0.03, 8.71, 27.0]], "largest_force_eV_per_A": 0.072}, "run_times": ["structure search with the learned potential PET-MAD and D3 (135 atoms): 429 s on 16 vCPUs (AMD EPYC).", "r²SCAN+rVV10 potentials and edges of a bulk crystal in our DFT code (5 atoms): 3 s on 16 vCPUs (AMD EPYC).", "HSE06 band edges of a bulk crystal in our DFT code (5 atoms): 5 s on 16 vCPUs (AMD EPYC).", "r²SCAN+rVV10 relaxation of a slab in our DFT code, 3 runs (45 to 135 atoms): 33 to 195 s each on 16 vCPUs (Intel Xeon).", "r²SCAN+rVV10 single point of a slab in our DFT code, 3 runs (45 to 135 atoms): 83 to 396 s each on 16 vCPUs (Intel Xeon)."]}